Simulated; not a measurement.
{"series": "Local modes of F_Te in zinc-blende CdTe, by charge", "what_changes": "the charge", "about": "These values are gathered from the members' own records, and the series may have further members that aren't given here. A pair of members is compared in the methods that have both. The methods disagree on it if two put it in opposite orders, each by more than any stated margin, and it's otherwise too close to tell if one is within that margin. Signs are counted likewise. A percentage is null where the mean size is within the margin. Agreement between methods doesn't show that they're right.", "quantities": [{"quantity": "the harmonic wavenumber of the highest local vibrational mode of the defect's light atoms and their neighbours, in cm⁻¹", "methods_and_checks": ["Plane-wave PAW DFT in VASP, by finite displacements, in cells of 64 to 224 sites. Each method relaxes the defect itself, on one fixed lattice. A mode counts as local only outside the host's phonon bands, so a defect with none may still vibrate faster than one whose mode lies in a gap between them. Another method's value is for the mode that is highest in r²SCAN, though it may not be that method's own highest. It's r²SCAN's value times their ratio, which may be from a smaller cell or fewer k-points. A small v is a vacancy. For modes of heavier atoms, r²SCAN passed a check against 45 measured lines in semiconductors, with none in an oxide. It found no mode for one. Its harmonic values of the rest were 2.0% off on average and 9% at worst, and its changes between defects in one host were 8% off, with the right sign in 269 of the 270 that were over 3%. HSE06 was about 2% off, and PBEsol and RPBE 3 to 4% too low."], "members": [{"member": "-1", "note": "In r²SCAN it lies 118% above the host's phonon bands. The light atom with the largest share is F (93%), which is nearest to Cd at 2.21 Å and Cd at 2.21 Å.", "r²SCAN": 346.0, "HSE06": 336.0, "PBEsol": 314.0, "RPBE": 305.0}, {"member": "+1", "note": "In r²SCAN it lies 113% above the host's phonon bands. The light atom with the largest share is F (94%), which is nearest to Cd at 2.21 Å and Cd at 2.21 Å.", "r²SCAN": 338.0, "HSE06": 322.0, "PBEsol": 324.0, "RPBE": 279.0}], "agreement": {"margin": 10.0, "all methods": {"on_each_member's_sign": {"agree": 2, "disagree": 0}, "on_each_pair's_order": {"agree": 0, "disagree": 0, "too_close_to_tell": 1}}, "HSE06 against r²SCAN": {"on_each_member's_sign": {"agree": 2, "disagree": 0}, "on_each_pair's_order": {"agree": 0, "disagree": 0, "too_close_to_tell": 1}, "mean_difference": -13.0, "mean_absolute_difference_as_percent_of_the_mean_size": 3.8, "mean_absolute_difference_in_changes_between_members_as_percent_of_their_mean_size": null}, "PBEsol against r²SCAN": {"on_each_member's_sign": {"agree": 2, "disagree": 0}, "on_each_pair's_order": {"agree": 0, "disagree": 0, "too_close_to_tell": 1}, "mean_difference": -23.0, "mean_absolute_difference_as_percent_of_the_mean_size": 6.7, "mean_absolute_difference_in_changes_between_members_as_percent_of_their_mean_size": null}, "RPBE against r²SCAN": {"on_each_member's_sign": {"agree": 2, "disagree": 0}, "on_each_pair's_order": {"agree": 0, "disagree": 0, "too_close_to_tell": 1}, "mean_difference": -50.0, "mean_absolute_difference_as_percent_of_the_mean_size": 14.6, "mean_absolute_difference_in_changes_between_members_as_percent_of_their_mean_size": null}}}]}